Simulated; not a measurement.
{"subject": "a clean grain boundary", "material": "IrAl (CsCl type)", "boundary": "Σ13 (320)[001] symmetric tilt boundary", "method": "Plane-wave PAW DFT in our DFT code, at 0 K, without vibrations or spin–orbit coupling. The cell is a periodic bicrystal of 60 atoms, with two equivalent boundaries about 13 Å apart. r²SCAN relaxed its atoms (to 0.01 eV/Å, from a shaken start in place of the program's test for saddles) and its third vector, with the other two held at r²SCAN's bulk lattice. The boundary's energy is the bicrystal's excess over the perfect crystal, on the same k-points in the plane. The work of separation is the energy to part one boundary into two faces in the same repeat, so it has no plastic work and no larger reconstruction. The faces are as the cut leaves them, and may keep part of the boundary. r²SCAN relaxed the faces on a coarser mesh, and their energy is on the bicrystal's. The values in PBEsol and RPBE are single points on r²SCAN's structures, scaled evenly to each method's own bulk volume. The bicrystal's mesh has 104 k-points, a Gaussian smearing of 0.15 eV is extrapolated to none, and the smooth cutoff's middle is 570 eV in r²SCAN, 450 eV in PBEsol and 450 eV in RPBE. The search for lower electronic states was on for these energies.", "search": "Potentials only proposed the structures. 1,288 trials, many with annealing, varied the grains' slide and the boundary's number of atoms, in repeats of up to 2 coincidence cells, at the crystal's own composition. Most ran on the learned potential NEP89, and the learned potential PET-MAD ranked the best. The first two searches, which were independent, ended on the same energy. r²SCAN relaxed 7 candidates, and this is the lowest that ended soundly, or the simplest within 0.003 J/m² plus 0.7% of it. The cut is the weakest that the potential found among 38 flat and wavy ones.", "lab_check": "Our energies of conducting compounds' boundaries have no lab check, as we found no usable measurement.", "our_tests": "These are of samples from all our crystals. Of 62 boundaries searched again, about three times as long and from other seeds, 4 fell by 3 to 5% in energy and no other by over 1%. In 30, grains 1.7 times as thick changed the energy by 1.3% on average (at most 6.5%), and the excess volume by 0.03 Å (10% of its mean). Relaxing 13 again, with no symmetry and the program's own tolerances and test for saddles, left 12 within 0.5%, while one grain of the other transformed. On six, VASP's r²SCAN was within 3% of our DFT code's in the work of separation, and in the energy within 4%, or 0.003 J/m² for a twin of 0.02.", "doubts": ["Its work of separation is an upper bound, as a larger repeat or a further search may find a weaker cut."], "geometry": {"relation": "The upper grain is the lower one turned by 180° about the boundary's normal.", "disorientation_deg": 22.6, "lower_grain's_directions": {"x": "[001]", "y": "[2-30]"}, "r²SCAN_lattice_constants_A": [2.994, 2.994, 2.994], "in_series": ["symmetric tilt about [001], at 67.4° (the tilt angle, which is 0° on (100))"]}, "boundary_energy_J_m2": {"r²SCAN": 1.574, "PBEsol": 1.536, "RPBE": 1.35}, "work_of_separation_J_m2": {"r²SCAN": 3.01, "PBEsol": 3.21, "RPBE": 2.46}, "agreement": "The methods agree on the sign of the boundary's energy, and span 14% of r²SCAN's value. The methods agree on the sign of the work of separation, and span 25% of r²SCAN's value.", "r²SCAN_form": {"about": "A bond joins unlike atoms within 3.24 Å, so any between like atoms go uncounted. An atom is disturbed if its nearest shells, of twelve or more atoms, lie, as a root mean square, over a tenth of the shortest bond from their places in either grain. A hole's radius is the distance from its middle to the nearest nucleus. Counts are for one boundary.", "excess_volume_A3_per_A2": 0.47, "repeat_in_coincidence_cells": 1, "repeat's_area_A2": 32.3, "the_boundary's_plane_is": "no mirror or glide plane", "disturbed_atoms_per_nm2": 37.1, "net_bonds_missing_per_nm2": 18.6, "bonds_cut_in_separation_per_nm2": 18.6, "shortest_distances_A": {"bicrystal": {"Al–Al": 2.49, "Al–Ir": 2.48, "Ir–Ir": 2.75}, "bulk": {"Al–Al": 2.99, "Al–Ir": 2.59, "Ir–Ir": 2.99}}, "roomiest_hole's_radius_A": {"bicrystal": 2.21, "bulk": 1.67}}, "r²SCAN_sites": {"about": "The 12 most disturbed of the boundary's unlike sites, and then the bulk's.", "columns": ["element", "height_over_the_boundary_A", "in_each_repeat", "bonds", "shortest_bond_A", "mean_bond_A", "voronoi_volume_A3"], "rows": [["Al", 0.78, 1, 6, 2.52, 2.64, 14.7], ["Ir", -0.41, 1, 6, 2.48, 2.54, 14.1], ["Ir", 0.93, 1, 6, 2.59, 2.64, 16.1], ["Al", -1.6, 1, 6, 2.5, 2.58, 14.3], ["Ir", -1.97, 1, 6, 2.5, 2.53, 14.5], ["Al", -0.34, 1, 8, 2.64, 2.74, 15.9], ["Ir", -0.97, 1, 8, 2.58, 2.68, 15.6], ["Al", 2.29, 1, 6, 2.51, 2.58, 15.2], ["Al", 1.49, 1, 8, 2.5, 2.6, 13.9], ["Al", -2.37, 1, 8, 2.48, 2.56, 13.2], ["Ir", 2.79, 1, 8, 2.52, 2.57, 13.4], ["Ir", 1.92, 1, 8, 2.51, 2.64, 14.0], ["Ir", "bulk", null, 8, 2.59, 2.59, 13.4], ["Al", "bulk", null, 8, 2.59, 2.59, 13.4]]}, "r²SCAN_other_forms": [{"repeat_in_coincidence_cells": 1, "boundary_energy_J_m2": 1.59, "excess_volume_A3_per_A2": 0.51}, {"repeat_in_coincidence_cells": 2, "boundary_energy_J_m2": 1.775, "excess_volume_A3_per_A2": 0.52}], "r²SCAN_structure": {"about": "The relaxed bicrystal, in Cartesian Å. One boundary lies at z = 12.93, and the other at about 0.", "cell": [[2.994, 0.0, 0.0], [0.0, 10.794, 0.0], [0.0, 0.0, 25.855]], "atoms": ["Al 1.50 10.36 0.78", "Ir 0.00 1.82 0.93", "Al 1.50 3.88 1.49", "Ir 0.00 6.08 1.92", "Al 1.50 8.06 2.29", "Ir 0.00 10.13 2.79", "Al 1.50 1.45 3.01", "Ir 0.00 3.48 3.58", "Al 1.50 5.59 3.94", "Ir 0.00 7.68 4.41", "Al 1.50 9.76 4.84", "Ir 0.00 1.05 5.23", "Al 1.50 3.11 5.66", "Ir 0.00 5.18 6.04", "Al 1.50 7.26 6.44", "Ir 0.00 9.34 6.88", "Al 1.50 0.65 7.28", "Ir 0.00 2.72 7.75", "Al 1.50 4.77 8.18", "Ir 0.00 6.85 8.48", "Al 1.50 8.94 8.98", "Ir 0.00 0.25 9.31", "Al 1.50 2.31 9.91", "Ir 0.00 4.38 10.27", "Al 1.50 6.48 10.55", "Ir 0.00 8.53 10.96", "Al 1.50 10.51 11.33", "Ir 0.00 1.84 11.96", "Ir 0.00 6.27 12.52", "Al 1.50 4.10 12.58", "Al 1.50 0.43 13.71", "Ir 0.00 8.98 13.86", "Al 1.50 6.91 14.42", "Ir 0.00 4.72 14.85", "Al 1.50 2.74 15.21", "Ir 0.00 0.67 15.72", "Al 1.50 9.35 15.94", "Ir 0.00 7.31 16.51", "Al 1.50 5.20 16.86", "Ir 0.00 3.11 17.34", "Al 1.50 1.03 17.77", "Ir 0.00 9.74 18.16", "Al 1.50 7.68 18.59", "Ir 0.00 5.62 18.97", "Al 1.50 3.54 19.37", "Ir 0.00 1.45 19.81", "Al 1.50 10.14 20.21", "Ir 0.00 8.07 20.68", "Al 1.50 6.03 21.11", "Ir 0.00 3.94 21.41", "Al 1.50 1.86 21.90", "Ir 0.00 10.54 22.24", "Al 1.50 8.48 22.84", "Ir 0.00 6.42 23.20", "Al 1.50 4.31 23.48", "Ir 0.00 2.26 23.88", "Al 1.50 0.29 24.25", "Ir 0.00 8.96 24.89", "Ir 0.00 4.52 25.45", "Al 1.50 6.69 25.51"]}, "run_times": ["search for the boundary's low forms, on the learned potential NEP89 (in LAMMPS) and the learned potential PET-MAD, 2 runs: 301 to 724 s each on 16 vCPUs (AMD EPYC).", "r²SCAN relaxation of the bulk, in our DFT code (2 atoms): 16 s on 16 vCPUs (AMD EPYC).", "r²SCAN relaxation of one form of the boundary, with single points of it and of the perfect crystal, in our DFT code, 7 runs (60 to 116 atoms): 154 to 404 s each on 16 vCPUs (AMD EPYC).", "r²SCAN single points of the bicrystal and the perfect crystal, in our DFT code, 2 runs (60 to 64 atoms): 386 to 791 s each on 16 vCPUs (AMD EPYC).", "search for the weakest cut, on the learned potential PET-MAD (60 atoms): 45 s on 16 vCPUs (AMD EPYC).", "r²SCAN relaxation and single point of the cleaved cell, in our DFT code (60 atoms): 454 s on 16 vCPUs (AMD EPYC).", "PBEsol relaxation of the bulk, in our DFT code (2 atoms): 14 s on 16 vCPUs (AMD EPYC).", "PBEsol single points of the bicrystal and the perfect crystal, in our DFT code (60 atoms): 157 s on 16 vCPUs (AMD EPYC).", "PBEsol single point of the cleaved cell, in our DFT code (60 atoms): 190 s on 16 vCPUs (AMD EPYC).", "RPBE relaxation of the bulk, in our DFT code (2 atoms): 12 s on 16 vCPUs (AMD EPYC).", "RPBE single points of the bicrystal and the perfect crystal, in our DFT code (60 atoms): 123 s on 16 vCPUs (AMD EPYC).", "RPBE single point of the cleaved cell, in our DFT code (60 atoms): 154 s on 16 vCPUs (AMD EPYC).", "r²SCAN single points of the bicrystal and the perfect crystal, in our DFT code (116 atoms): 490 s on 32 vCPUs (AMD EPYC)."]}